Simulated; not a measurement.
{"film": "amorphous Ga–Zn oxide (Ga:Zn = 5:1)", "defect": "an added N₂ molecule", "series": "N₂ molecules in amorphous Ga–Zn oxide (Ga:Zn = 5:1), from site to site", "method": "Plane-wave PAW DFT in our DFT code, at the one k-point (¼, ¼, ¼) and at the film's own fixed lattice. r²SCAN found the structures, with the middle of a smooth cutoff at 330 eV in the searches and then at 540 eV. HSE06, DD-PBE0 and HISS are single points at those structures, at 510 eV. DD-PBE0 has 1/ε∞ = 0.309 of exact exchange, by the film's calculated ε∞, and HISS is a double range-separated hybrid. An even number of electrons was relaxed without spin, and then tested for a lower magnetic state in r²SCAN, but not in the hybrids. \"HSE06, relaxed\" is no single point, but has each structure converged again in HSE06. At each charge DFT relaxed starting structures about the site. Where a first round of those gave a form of the wanted sort, with an even number of electrons, a learned potential proposed more. The lowest form of that sort was taken, which needn't be the lowest in the cell. Where hops were searched, it then settled, step by step, into any lower minimum that it reaches with its charge kept, either over less than 0.2 eV or, if that minimum is no hop away, by a way no higher than its lowest hop. The film wasn't annealed about it. Only whole, neutral N₂ was searched. The first starts lay within about 3.5 Å of the chosen O, and were followed wherever they relaxed to. No dispersion correction was added, which would lower a molecule's energy in the film. Its turning and rattling are treated as harmonic vibrations, which is crude in a wide void. A hop moves the defect by over 1.5 Å, or changes which anions are bonded to each other. It keeps its charge all the way, and in r²SCAN has a barrier back of at least 0.15 eV. Ways on which the charge leaves for a band weren't aimed at, and don't count. A hop may only cross the void that it's in, and leaving that can take several times as much, so the lowest doesn't show how mobile it is. It starts beside its cell's widest void, so the barriers to leaving that are probably higher than those between narrower places. A hop's barrier is r²SCAN's highest saddle over the start, with no zero-point energy or correction for images. Where it has several, those within 0.1 eV of that one were tested too, and some lower ones, as where its prefactor is large. Its rate adds the waiting time over any of them that lengthens the wait by a quarter or more in some method. An untested one may still be the slowest. A rate is along that one way, and counts no time in any minimum but the start. A hop's end may fall further. A single hop may be undone, so these aren't the activation energies of diffusion. Climbing-image nudged elastic bands (NEBs) ran towards the likeliest neighbouring minima. A saddle was sought at each hump, and any that converged was relaxed down both sides, until saddles, or NEBs with no hump, joined the two ends, or a few rounds had run. The lowest hops found are given, with each sort of end in turn. Rates are from harmonic transition-state theory with quantum modes and no thermal expansion, times Skodje and Truhlar's tunnelling factor for a parabolic barrier. A prefactor is one saddle's rate divided by exp(−barrier/kT), so it includes the zero-point energy, which the barrier leaves out. Every method's rate has r²SCAN's prefactor, in which any other mode within 15 cm⁻¹ of zero counts as 15. The modes are the whole cell's, at the lower cutoff. Structures and charges are r²SCAN's. A way that was still unjoined after a few rounds of NEBs was dropped, unless those put it under every joined hop, in which case more were run. In, Ga and Zn count as bonded to O, F or N within 2.65, 2.35 and 2.5 Å, and to Cl within 0.35 more. Two anions are bonded within 2.1 Å, or 2.3 with Cl. A metal's count of O leaves out an added O₂. Its bond to O is broken or made if it passes that length by 0.15 Å on both sides.", "film's_making": "The film is modelled by 8 cubic, periodic and stoichiometric cells of 174 atoms, with no surface and no hydrogen of their own. A learned potential cooled each from a melt, at 10 K/ps from 1,900 to 700 K, at no pressure. r²SCAN relaxed the cells to zero pressure, though a cube keeps a shear stress of about 1 GPa, and aged them: it put a vacancy (neutral, and +2) or a proton at each O, or a hydride beside each metal atom, relaxed, undid that and relaxed again, and kept any form that was over 0.04 eV lower with no O–O or metal–metal bond. A wider search can still find lower ones. A sputtered or ALD film isn't made so, and its structure may differ.", "known_errors": "At 14 sites of seven such defects in two compositions, r²SCAN's search was repeated with about twice the starts and paths. Two, of F and Cl in an O's place, found lower starts and hadn't ended. Of the others' 14 lowest barriers, eight stayed within 0.05 eV, and six fell, by 3 to 23%, so a lower hop is often missed. Converged again in cells four times as large, in r²SCAN at the lower cutoff, 13 barriers moved by 0.06 eV (root mean square; 4% of their mean), and one of them by about 20%. Another, which moves 26 atoms, didn't converge there. At the same structures, 94 r²SCAN barriers, none of them O₂'s, differed in VASP by 0.05 eV (root mean square; 4% of their mean), and the oxide ion's by 9%. Against the RPA at the same structures, 131 barriers of F, Cl, N₂ and the oxide ion differed by 8% in r²SCAN, 4% in HSE06, 5% in DD-PBE0 and 14% in HISS (root mean squares, over their mean of 1.3 eV). These defects' prefactors weren't tested, and nor was the harmonic approximation.", "lab_check": "We know of no measured barrier or rate that is surely this defect's, so these values are unchecked.", "cell": {"atoms": "Ga60 Zn12 O102", "side_Å": 12.86, "film's_density_g/cm³": 5.2}, "site": "cell 7, site 150, an O that was chosen beside its cell's widest void", "charges": [{"charge": "0", "start": {"it_is": "an N₂ molecule", "bonds": ["N–N at 1.092 Å"], "its_anions": [{"atom": "N", "its_metals_(and_how_many_O_each_has)": "none", "Bader_charge_e": -0.01}, {"atom": "N", "its_metals_(and_how_many_O_each_has)": "none", "Bader_charge_e": -0.07}]}, "search": "12 relaxations at neighbouring places, 12 NEBs and 9 saddles, some of which may be the same", "hops": [{"hop": "N₂ moves to another place", "its_move_Å": 4.33, "saddles_on_the_way": 3, "film's_change": {"furthest_move": "N by 4.82 Å", "move_over_0.5_Å": "2 N and 2 O"}, "saddle": {"its_unstable_mode_moves_most": "N", "bonds": ["N–N at 1.094 Å"], "its_anions": [{"atom": "N", "its_metals_(and_how_many_O_each_has)": "none", "Bader_charge_e": -0.04}, {"atom": "N", "its_metals_(and_how_many_O_each_has)": "none", "Bader_charge_e": -0.01}], "atoms_within_3.5_Å_of_the_moving_N_xyz": "N 0.00 0.00 0.00; N -0.62 0.71 0.56; O 0.45 -0.90 2.45; O 0.10 2.32 -1.44; Ga 0.19 -2.40 1.40; O -2.66 0.26 -0.91; O -1.59 -2.29 0.65; Ga 1.66 2.33 -0.55; Ga 1.44 0.63 2.47; O 0.49 -0.24 -2.93; O 1.82 2.00 1.32; Ga -2.93 -0.95 0.47; O 2.70 0.94 -1.31; O 1.46 -2.80 0.14; Ga -0.72 1.34 -2.89", "imaginary_wavenumber_cm⁻¹": 70}, "end": {"it_is": "an N₂ molecule", "bonds": ["N–N at 1.097 Å"], "its_anions": [{"atom": "N", "its_metals_(and_how_many_O_each_has)": "none", "Bader_charge_e": -0.04}, {"atom": "N", "its_metals_(and_how_many_O_each_has)": "Zn at 2.46 Å (4 O)", "Bader_charge_e": -0.1}]}, "end_over_the_start_eV": {"r²SCAN": 0.92, "HSE06": 0.98, "DD-PBE0": 1.0, "HISS": 1.01, "HSE06, relaxed": 0.98}, "barrier_eV": {"r²SCAN": 1.2, "HSE06": 1.3, "DD-PBE0": 1.39, "HISS": 1.59, "HSE06, relaxed": 1.3}, "barrier's_range_across_methods": {"eV": 0.4, "percent_of_their_mean": 29}, "zero-point_change_eV": -0.08, "rates": {"100 °C": {"prefactor_THz": 27.0, "log10_of_the_rate_per_second": {"r²SCAN": -2.7, "HSE06": -4.1, "DD-PBE0": -5.4, "HISS": -8.1, "HSE06, relaxed": -4.2}, "range_in_decades": 5.4}, "250 °C": {"prefactor_THz": 17.0, "log10_of_the_rate_per_second": {"r²SCAN": 1.7, "HSE06": 0.7, "DD-PBE0": -0.2, "HISS": -2.1, "HSE06, relaxed": 0.7}, "range_in_decades": 3.8}, "400 °C": {"prefactor_THz": 14.0, "log10_of_the_rate_per_second": {"r²SCAN": 4.2, "HSE06": 3.4, "DD-PBE0": 2.7, "HISS": 1.2, "HSE06, relaxed": 3.4}, "range_in_decades": 3.0}}}], "barriers_of_the_other_hops_that_were_found,_in_r²SCAN_at_the_lower_cutoff_eV": [2.24, 2.52]}], "note_on_the_runs": "A run of rough relaxations has up to four, with the time of all and the steps of the longest.", "run_times": ["rough r²SCAN relaxations of a search, in our DFT code, 3 runs (176 atoms): 678 to 747 s each on 4 vCPUs (AMD EPYC).", "rough r²SCAN bands, with their saddles and descents, in our DFT code, 12 runs (176 atoms): 329 to 2,899 s each on 4 vCPUs (AMD EPYC, AMD EPYC 9755, Intel Xeon).", "r²SCAN saddle search and single point, in our DFT code (176 atoms): 651 s on 8 vCPUs (Intel Xeon).", "single points in HSE06, DD-PBE0, HISS, with the search for lower states, in our DFT code, 2 runs (176 atoms): 39 s each on one H100.", "HSE06 saddle search and single point, in our DFT code (176 atoms): 28 s on one H100.", "r²SCAN relaxation and single point, in our DFT code (176 atoms): 267 s on 8 vCPUs (Intel Xeon).", "HSE06 relaxation and single point, in our DFT code (176 atoms): 26 s on one H100.", "the whole cell's rough r²SCAN force constants, by finite differences, in our DFT code, 2 runs (176 atoms): 213 to 237 s each on one H100."]}